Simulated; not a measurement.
{"formula": "MgPt4Zn8", "space_group": "I4/mmm", "property": "plasma frequency and Fermi velocity", "method": {"name": "r²SCAN", "program": "The DFT code and BoltzTraP2 26.3.1", "known_error": "In our tests on 28 metals, its plasma frequencies missed the measured ones by 13% in the median and were mostly too high, most of all in the magnets Fe and FeSn, at 1.7 and 2.6 times the measured."}, "notes": ["BoltzTraP2 interpolated the bands from 1765 irreducible k-points. The sums over the Fermi surface are at 300 K, without spin–orbit coupling. The plasma frequency is Drude's, unscreened. All electrons are taken to have one mean free path λ, which isn't calculated. Correlations that make electrons heavier are left out."], "values": {"plasma_frequency_eV": 6.52, "rms_fermi_velocity_1e5_m_per_s": 9.02, "resistivity_times_mean_free_path_1e-16_ohm_m2": 11.0, "lowest_plasma_frequency_eV": 5.12, "highest_plasma_frequency_eV": 7.11, "resistivity_times_mean_free_path_along_best_axis_1e-16_ohm_m2": 9.26, "resistivity_times_mean_free_path_along_worst_axis_1e-16_ohm_m2": 17.9}, "structure": {"cell": {"a": 8.618, "c": 5.49}, "sites": [["Mg", "2a", 0, 0, 0], ["Pt", "8f", 0.25, 0.25, 0.25], ["Zn", "8i", 0.3317, 0, 0], ["Zn", "8j", 0.2756, 0.5, 0]], "relaxed_in": "r²SCAN", "starting_structure": "a guess, made by putting other elements into a known structure and scaling its cell"}, "ground_state": {"method": "r²SCAN", "program": "dft", "energy_above_hull_meV_per_atom": 86, "magnetic_order": "none"}, "notes_on_the_results": {"notes": ["The plasma frequency is 7.11 eV in the ab plane and 5.12 along c, with a root mean square of 6.52. On their own k-mesh, these sums have 0.31 states per eV and atom at the Fermi level.", "The resistivity times λ is 9.26 × 10⁻¹⁶ Ω m² in the ab plane and 17.9 along c, with a harmonic mean of 11.0."]}, "run_times": {"this_property": ["r²SCAN single point with band energies (13 atoms, 256 k-points, bands at 46 k-points): 17 s on 4 vCPUs (AMD EPYC).", "r²SCAN single point with band energies, 9 runs (13 atoms, 256 k-points): from 14 s (bands at 120 k-points) to 47 s (bands at 320 k-points) on 16 vCPUs, summing to 3.8 min.", "BoltzTraP2, band interpolation and Boltzmann transport, 5 runs (13 atoms, 6 bands): from 11 s (46 irreducible k-points) to 28 s (1,765 irreducible k-points) on 4 vCPUs (Intel Xeon), summing to 85 s.", "Together these used 68 vCPU-minutes."]}}